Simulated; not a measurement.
{"formula": "Na3Sr3AlAs4", "space_group": "P6_3mc", "property": "effective masses", "method": {"name": "r²SCAN+rVV10 without spin–orbit coupling or phonons, as the bare bands' conductivity masses, averaged over each edge's carriers at 300 K", "program": "The DFT code and BoltzTraP2 26.3.1", "known_error": "In our tests against HSE06 with spin–orbit coupling, r²SCAN's mean masses were 8% off for the electrons of 12 semiconductors and 13% off for the holes of nine, which were mostly too light."}, "notes": ["A carrier's mass is the harmonic mean over directions.", "The distance to the next band is the least at one k-point, among the states within 0.1 eV of the edge.", "The remaining notes are on the crystal's structure and ground state.", "The gap in r²SCAN+rVV10 is typically 20 to 30% too narrow, by our tests."], "values": {"electron_mass_mₑ": 0.26, "electron_masses_by_direction_mₑ": {"in the ab plane": 0.25, "along c": 0.29}, "electron_density_of_states_mass_mₑ": 0.24, "effective_density_of_conduction_states_at_300_K_per_cm3": 3e+18, "conduction_bottom_at": "Γ", "distance_to_the_next_conduction_band_eV": 0.72, "hole_mass_mₑ": 0.61, "hole_masses_by_direction_mₑ": {"in the ab plane": 1.4, "along c": 0.29}, "hole_density_of_states_mass_mₑ": 0.75, "effective_density_of_valence_states_at_300_K_per_cm3": 1.6e+19, "valence_top_at": "Γ", "distance_to_the_next_valence_band_eV": 0.14}, "structure": {"cell": {"a": 9.569, "c": 7.526}, "sites": [["Na", "6c", 0.1344, 0.8656, 0], ["Sr", "6c", 0.4764, 0.5236, 0.3325], ["Al", "2b", "1/3", "2/3", 0.7085], ["As", "2b", "1/3", "2/3", 0.047], ["As", "6c", 0.1895, 0.8105, 0.6128]], "relaxed_in": "r²SCAN+rVV10", "starting_structure": "a guess, made by putting other elements into another crystal's structure, and relaxing or resizing it with learned potentials"}, "ground_state": {"method": "r²SCAN+rVV10", "program": "dft", "energy_above_hull_meV_per_atom": 0, "magnetic_order": "none"}, "run_times": {"this_property": ["r²SCAN+rVV10 single point with band energies, 6 runs (22 atoms, 3×3×3 k-mesh): from 20 s (bands at 20 k-points) to 2.1 min (bands at 320 k-points) on 16 vCPUs (Intel Xeon), summing to 6.5 min.", "BoltzTraP2, band interpolation and Boltzmann transport (22 atoms, 5 bands, 141 irreducible k-points): 6 s on 4 vCPUs (AMD EPYC).", "Together these used 1.7 vCPU-hours."]}}